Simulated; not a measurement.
{"formula": "CoRuP", "space_group": "Pnma", "property": "Bader charges", "method": {"name": "r²SCAN, with Bader's analysis of the density", "program": "our DFT code", "known_error": "In our tests on over 100 crystals, our DFT code's and VASP's mean charges of an element differed by 0.01 e in the median, and by about 0.3 e at most, in perchlorates, where our DFT code's match a calculation with all the electrons."}, "notes": ["A Bader charge is not an oxidation state: in a salt it's usually smaller, and in an alloy it also counts how the atoms share the space.", "Our own script averages the atoms' charges, and gives any maximum of the density on a bond between two like atoms of a non-metal or metalloid to those atoms.", "Electrons between the atoms, as in an electride, count as an atom's unless the density has a maximum there.", "The remaining notes are on the crystal's structure and ground state.", "r²SCAN can give a metal moments that are too large, or that the real one lacks, and can choose the wrong order."], "values": {"mean_charges_e": {"Co": 0.22, "Ru": 0.15, "P": -0.37}, "mean_basin_volumes_Å3": {"Co": 9.3, "Ru": 13.5, "P": 11.9}}, "structure": {"cell": {"a": 5.715, "b": 3.673, "c": 6.63}, "sites": [["Co", "4c", 0.1384, 0.25, 0.0662], ["Ru", "4c", 0.0268, 0.25, 0.6653], ["P", "4c", 0.26, 0.25, 0.3799]], "relaxed_in": "r²SCAN", "starting_structure": "a guess, made by putting other elements into another crystal's structure, and relaxing or resizing it with learned potentials"}, "ground_state": {"method": "r²SCAN", "program": "our DFT code", "energy_above_hull_meV_per_atom": 0, "magnetic_order": "ferromagnetic"}, "run_times": {"this_property": ["Our DFT code, r²SCAN single point with Bader charges (12 atoms, 660 k-points, spin-polarised): 64 s on 16 vCPUs (AMD EPYC)."]}}